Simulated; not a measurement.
{"series": "Paramagnetic pairs with F on a site of O in rutile TiO₂, at the charge 0", "what_changes": "its partner (a small v is a vacancy)", "about": "These values are gathered from the members' own records, and the series may have further members that aren't given here. A pair of members is compared in the methods that have both. The methods disagree on it if two put it in opposite orders, each by more than any stated margin, and it's otherwise too close to tell if one is within that margin. Signs are counted likewise. A percentage is null where the mean size is within the margin. Agreement between methods doesn't show that they're right.", "quantities": [{"quantity": "the principal hyperfine coupling of ¹⁷O, for the shell and along the axis where it's largest in HSE06, in MHz", "methods_and_checks": ["These are calculated by DFT in VASP, in HSE06, a dielectric-dependent PBE0, r²SCAN and PBEsol, all at HSE06's static structure, with no spin–orbit coupling. Even in the hybrids, a small isotropic part can be off by tens of per cent or more for that reason, as each record's tests on radicals show. Each cell has one k-point. For the same spin density a coupling goes as 1/S. Against measured couplings, HSE06's median error in size was 7% for nuclei other than transition-metal guests' own, which passed our check, and 39% for those, which missed it: d³ and d⁵ ions were too small, and the d⁷ and d⁸ ions of Co, Ni and Cu too large."], "members": [{"member": "F_O, S = 1", "note": "the PAW file's error in its metal's a is large", "HSE06": 4.82, "DD-PBE0": 4.3, "r²SCAN": 3.04, "PBEsol": 2.88}, {"member": "Mg_Ti, S = 1/2", "note": "never the lowest charge", "HSE06": -309.0, "DD-PBE0": -283.0, "r²SCAN": -333.0, "PBEsol": -184.0}], "agreement": {"margin": 1.0, "all methods": {"on_each_member's_sign": {"agree": 2, "disagree": 0}, "on_each_pair's_order": {"agree": 1, "disagree": 0}}, "DD-PBE0 against HSE06": {"on_each_member's_sign": {"agree": 2, "disagree": 0}, "on_each_pair's_order": {"agree": 1, "disagree": 0}, "mean_difference": 12.7, "mean_absolute_difference_as_percent_of_the_mean_size": 8.5, "mean_absolute_difference_in_changes_between_members_as_percent_of_their_mean_size": 8.5}, "r²SCAN against HSE06": {"on_each_member's_sign": {"agree": 2, "disagree": 0}, "on_each_pair's_order": {"agree": 1, "disagree": 0}, "mean_difference": -12.9, "mean_absolute_difference_as_percent_of_the_mean_size": 8.2, "mean_absolute_difference_in_changes_between_members_as_percent_of_their_mean_size": 7.1}, "PBEsol against HSE06": {"on_each_member's_sign": {"agree": 2, "disagree": 0}, "on_each_pair's_order": {"agree": 1, "disagree": 0}, "mean_difference": 61.5, "mean_absolute_difference_as_percent_of_the_mean_size": 40.4, "mean_absolute_difference_in_changes_between_members_as_percent_of_their_mean_size": 40.4}}}, {"quantity": "the principal hyperfine coupling of ⁴⁷Ti, for the shell and along the axis where it's largest in HSE06, in MHz", "methods_and_checks": ["These are calculated by DFT in VASP, in HSE06, a dielectric-dependent PBE0, r²SCAN and PBEsol, all at HSE06's static structure, with no spin–orbit coupling. Even in the hybrids, a small isotropic part can be off by tens of per cent or more for that reason, as each record's tests on radicals show. Each cell has one k-point. For the same spin density a coupling goes as 1/S. Against measured couplings, HSE06's median error in size was 7% for nuclei other than transition-metal guests' own, which passed our check, and 39% for those, which missed it: d³ and d⁵ ions were too small, and the d⁷ and d⁸ ions of Co, Ni and Cu too large."], "members": [{"member": "F_O, S = 1", "note": "the PAW file's error in its metal's a is large", "HSE06": 27.9, "DD-PBE0": 21.2, "r²SCAN": 12.4, "PBEsol": 12.2}, {"member": "Mg_Ti, S = 1/2", "note": "never the lowest charge", "HSE06": 4.21, "DD-PBE0": 3.68, "r²SCAN": 5.7, "PBEsol": 2.63}], "agreement": {"margin": 1.0, "all methods": {"on_each_member's_sign": {"agree": 2, "disagree": 0}, "on_each_pair's_order": {"agree": 1, "disagree": 0}}, "DD-PBE0 against HSE06": {"on_each_member's_sign": {"agree": 2, "disagree": 0}, "on_each_pair's_order": {"agree": 1, "disagree": 0}, "mean_difference": -3.61, "mean_absolute_difference_as_percent_of_the_mean_size": 22.5, "mean_absolute_difference_in_changes_between_members_as_percent_of_their_mean_size": 26.0}, "r²SCAN against HSE06": {"on_each_member's_sign": {"agree": 2, "disagree": 0}, "on_each_pair's_order": {"agree": 1, "disagree": 0}, "mean_difference": -7.0, "mean_absolute_difference_as_percent_of_the_mean_size": 52.9, "mean_absolute_difference_in_changes_between_members_as_percent_of_their_mean_size": 71.7}, "PBEsol against HSE06": {"on_each_member's_sign": {"agree": 2, "disagree": 0}, "on_each_pair's_order": {"agree": 1, "disagree": 0}, "mean_difference": -8.64, "mean_absolute_difference_as_percent_of_the_mean_size": 53.8, "mean_absolute_difference_in_changes_between_members_as_percent_of_their_mean_size": 59.6}}}]}